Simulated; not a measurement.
{"formula": "RhSi2", "space_group": "Cmce", "property": "Bader charges", "method": {"name": "r²SCAN, with Bader's analysis of the density", "program": "our DFT code", "known_error": "In our tests on over 100 crystals, our DFT code's and VASP's mean charges of an element differed by 0.01 e in the median, and by about 0.3 e at most, in perchlorates, where our DFT code's match a calculation with all the electrons."}, "notes": ["Sites are numbered by element in the order of the structure's list, and are given only where an element's atoms differ by 0.05 e or more.", "A Bader charge is not an oxidation state: in a salt it's usually smaller, and in an alloy it also counts how the atoms share the space.", "Our own script averages the atoms' charges, and gives any maximum of the density on a bond between two like atoms of a non-metal or metalloid to those atoms.", "Electrons between the atoms, as in an electride, count as an atom's unless the density has a maximum there."], "values": {"mean_charges_e": {"Rh": -1.28, "Si": 0.64}, "charges_of_unlike_sites_e": {"Si1": 0.83, "Si2": 0.45}, "mean_basin_volumes_Å3": {"Rh": 17.9, "Si": 12.7}}, "structure": {"cell": {"a": 11.128, "b": 5.578, "c": 5.582}, "sites": [["Rh", "8d", 0.1207, 0, 0], ["Si", "8e", 0.25, 0.2466, 0.25], ["Si", "8f", 0, 0.1506, 0.3499]], "relaxed_in": "r²SCAN", "starting_structure": "a guess, made by putting other elements into another crystal's structure, and relaxing or resizing it with learned potentials"}, "ground_state": {"method": "r²SCAN", "program": "our DFT code", "energy_above_hull_meV_per_atom": 80, "magnetic_order": "none"}, "run_times": {"this_property": ["Our DFT code, r²SCAN single point with Bader charges (12 atoms, 560 k-points): 17 s on 16 vCPUs (Intel Xeon)."]}}